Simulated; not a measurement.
{"property": "segregation of a dopant, solute or vacancy to a planar fault", "host": "Si", "host_structure": "diamond-cubic", "fault": "extrinsic stacking fault on (1 1 1)", "guest": "C on a site of Si, neutral", "series": ["Guests on sites of Si at the extrinsic stacking fault on (1 1 1) in diamond-cubic Si"], "definition": "A segregation energy is that of the cell with the guest at a site, less that with it at the reference, 14.6 Å from the fault's middle. A negative one means that the fault binds the guest. The record is for this charge alone, which needn't be the stable one.", "method": "r²SCAN, with plane waves and PAW, in a fixed periodic cell of 240 sites, in which the faults lie 31 Å apart and the guest 13.3 Å from its images. The learned potential PET-MAD, which knows no charge, relaxed 24 starts, with the guest or its neighbours pushed off each site. r²SCAN relaxed every atom, from each ideal site, shaken and without symmetry. The plane waves faded out smoothly about a cutoff of 390 eV, with Gaussian smearing of 0.01 eV, and energies are taken to zero width. The k-mesh was 2×2×1, shifted off Γ. The DFT code's search for lower electronic states ran on each final structure, and included magnetic ones. HSE06 and PBEsol repeated the main sites as single points on r²SCAN's structures, at 390 and 390 eV. The structures were scaled by 0.998 for PBEsol, which brings the pure host to that functional's own volume. There is no spin–orbit coupling, and no vibration or temperature. Neighbours are listed out to 2.88 Å, or to 1.22 times the nearest one's distance if that is more.", "known_errors": "No segregation energy has been checked against a measurement. Wider or longer cells moved ten guests' energies by 0.003 eV (3%) on average, and at most by 0.019. A search with about three times the starts, and harder shakes, changed one of 32 cases drawn at random by over 0.01 eV: an interstitial H, by 0.08. None of those guests had a lone pair.", "segregation_energy_on_the_site_nearest_the_fault's_middle_eV": {"r2SCAN": 0.024, "HSE06": 0.018, "PBEsol": 0.019}, "agreement": "The methods agree on the sign. They span 0.006, or 30% of their mean size.", "lowest_site_near_the_fault": {"height_ang": -5.13, "segregation_energy_eV": {"r2SCAN": 0.005, "HSE06": 0.001, "PBEsol": 0.0}}, "sites": [{"height_ang": -1.18, "segregation_energy_eV": {"r2SCAN": 0.024, "HSE06": 0.018, "PBEsol": 0.019}, "r2SCAN": {"without_the_guest": {"stacking": "cubic", "neighbours_ang": "4 Si at 2.357", "bader_charge_e": 0.01}, "neighbours_ang": "2 Si at 2.013, 2 Si at 2.016", "move_off_the_site_ang": 0.0, "bader_charge_e": -2.48, "gap_on_a_mesh_that_misses_the_band_edges_eV": 0.95}}, {"height_ang": -1.96, "segregation_energy_eV": {"r2SCAN": 0.053, "HSE06": 0.041, "PBEsol": 0.037}, "r2SCAN": {"without_the_guest": {"stacking": "hexagonal", "neighbours_ang": "3 Si at 2.358, 1 Si at 2.376", "bader_charge_e": -0.01}, "neighbours_ang": "3 Si at 2.013, 1 Si at 2.034", "move_off_the_site_ang": 0.01, "bader_charge_e": -2.47, "gap_on_a_mesh_that_misses_the_band_edges_eV": 0.97}}, {"height_ang": -4.34, "segregation_energy_eV": {"r2SCAN": 0.057}, "r2SCAN": {"without_the_guest": {"stacking": "hexagonal", "neighbours_ang": "3 Si at 2.359, 1 Si at 2.376", "bader_charge_e": -0.01}, "neighbours_ang": "3 Si at 2.014, 1 Si at 2.034", "move_off_the_site_ang": 0.01, "bader_charge_e": -2.47, "gap_on_a_mesh_that_misses_the_band_edges_eV": 0.95}}, {"height_ang": -5.13, "segregation_energy_eV": {"r2SCAN": 0.005, "HSE06": 0.001, "PBEsol": 0.0}, "r2SCAN": {"without_the_guest": {"stacking": "cubic", "neighbours_ang": "4 Si at 2.358", "bader_charge_e": 0.01}, "neighbours_ang": "1 Si at 2.009, 3 Si at 2.016", "move_off_the_site_ang": 0.0, "bader_charge_e": -2.48, "gap_on_a_mesh_that_misses_the_band_edges_eV": 0.95}}, {"height_ang": -13.77, "segregation_energy_eV": {"r2SCAN": 0.001}, "r2SCAN": {"without_the_guest": {"stacking": "cubic", "neighbours_ang": "4 Si at 2.357", "bader_charge_e": 0.0}, "neighbours_ang": "1 Si at 2.011, 3 Si at 2.018", "move_off_the_site_ang": 0.0, "bader_charge_e": -2.48, "gap_on_a_mesh_that_misses_the_band_edges_eV": 0.94}}, {"height_ang": 14.56, "role": "the reference", "stands_at_eV": 0.0, "r2SCAN": {"without_the_guest": {"stacking": "cubic", "neighbours_ang": "4 Si at 2.357", "bader_charge_e": 0.0}, "neighbours_ang": "1 Si at 2.011, 3 Si at 2.018", "move_off_the_site_ang": 0.0, "bader_charge_e": -2.48, "gap_on_a_mesh_that_misses_the_band_edges_eV": 0.94}}], "change_in_the_fault's_energy_for_each_percent_of_those_sites_mJ_per_m2": {"about": "It's an estimate for dilute guests spread at random, with no segregation. One part sums the energies on the 8 atomic planes of Si nearest the fault, and is uncertain by about 0.5, from the reference alone. The other is from the fault's own stress, as each per cent changes the lattice by −0.411%, taken as alike along all axes.", "r2SCAN": -2.0, "its_parts": {"from_the_sites": 3.5, "from_the_lattice": -5.4}}, "relaxation_volume_at_the_reference_from_the_cell's_pressure_r2SCAN_ang3": -24.9, "clean_fault_r2SCAN": {"energy_mJ_per_m2": 41.8, "expansion_along_the_normal_ang": 0.036, "volume_for_each_site_ang3": 20.2}, "perfect_crystal_r2SCAN": {"space_group": "Fd-3m (227)", "unstrained_cell_to_which_the_indices_refer": {"a_ang": 5.444, "b_ang": 5.444, "c_ang": 5.444, "alpha": 90.0, "beta": 90.0, "gamma": 90.0}, "bulk_modulus_at_fixed_shape_and_sites_GPa": 97, "unstrained_gap_eV": 0.77}, "structures_r2SCAN": {"about": "The atoms are those nearest the guest, in Å from it, with z along the fault's normal.", "cell_ang": [[11.55, -6.668, 0.0], [0.0, 13.336, 0.0], [0.0, 0.0, 31.47]], "at_a_height_of_-1.18_ang": ["C 0.000 0.000 0.000", "Si 0.001 0.000 2.011", "Si -1.645 -0.949 -0.674", "Si 1.645 -0.950 -0.674", "Si 0.000 1.900 -0.674", "Si -1.877 1.085 3.048", "Si 1.879 1.085 3.048", "Si 0.001 -2.168 3.048", "Si -1.867 -3.252 0.003", "Si -3.750 0.010 0.003", "Si 1.883 3.244 0.003", "Si 3.751 0.009 0.003", "Si 1.868 -3.252 0.003", "Si -1.883 3.244 0.003", "Si -1.870 -1.079 -3.080", "Si 1.872 -1.079 -3.080", "Si 0.001 2.161 -3.080", "Si 0.001 0.001 -3.992"], "at_the_reference": ["C 0.000 0.000 0.000", "Si 0.000 0.000 2.011", "Si 1.648 0.951 -0.670", "Si 0.000 -1.904 -0.670", "Si -1.649 0.952 -0.670", "Si 1.877 -1.084 3.048", "Si 0.000 2.168 3.048", "Si 1.869 1.079 -3.056", "Si -1.878 -1.084 3.048", "Si 0.000 -2.158 -3.056", "Si -1.868 1.079 -3.056", "Si 1.870 3.254 0.003", "Si 3.753 -0.008 0.003", "Si -1.883 -3.247 0.003", "Si 1.883 -3.246 0.003", "Si -3.753 -0.008 0.003", "Si -1.869 3.254 0.003"]}, "run_times": ["r²SCAN relaxation of the perfect crystal, in the DFT code (2 atoms): 6 s on 8 vCPUs (AMD EPYC).", "r²SCAN relaxation of a fault, with single points of it and of the perfect crystal, in the DFT code (20 atoms): 30 s on 16 vCPUs (AMD EPYC).", "a search of a guest's sites and forms on the learned potential PET-MAD (240 atoms): 78 s on 16 vCPUs (Intel Xeon).", "r²SCAN runs of the wide cell without a guest, in the DFT code, 2 runs (240 atoms): 15 to 51 s each on 16 vCPUs (AMD EPYC).", "r²SCAN relaxation and single point of a guest at one site, in the DFT code, 6 runs (240 atoms): 267 to 361 s each on 16 vCPUs (AMD EPYC).", "HSE06 single points on r²SCAN's structures, in the DFT code (240 atoms): 56 s on one H200.", "PBEsol search for the perfect crystal's volume, in the DFT code (2 atoms): 4 s on 8 vCPUs (AMD EPYC).", "PBEsol single points on r²SCAN's structures, in the DFT code, 4 runs (240 atoms): 206 to 240 s each on 16 vCPUs (AMD EPYC)."]}